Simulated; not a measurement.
{"series": "Single impacts of Ar on a monolayer of WSe₂, along the normal, aimed at point 1 of an evenly scattered sequence", "what_changes": "the impact's energy", "about": "These values are gathered from the members' own records, and the series may have further members that aren't given here. A pair of members is compared in the methods that have both. The methods disagree on it if two put it in opposite orders, each by more than any stated margin, and it's otherwise too close to tell if one is within that margin. Signs are counted likewise. A percentage is null where the mean size is within the margin. Agreement between methods doesn't show that they're right.", "quantities": [{"quantity": "the share of its energy that the projectile takes away, in %", "methods_and_checks": ["Each value is from one trajectory of a neutral atom into a slab at rest, by Born–Oppenheimer dynamics in VASP in the functional that is named. It hasn't been checked against measurements. The periodic cells are small, which can change what leaves and the damage. Such cells were tested against much larger ones with Ar, on a learned potential. Where either cell lost an atom off its top, both lost as many in about 70%. The counts of broken bonds differed by 28% of their mean. Bonds are judged by distance."], "members": [{"member": "15 eV", "note": "In r²SCAN: The Ar is reflected, and keeps 4.50 eV (30.0% of its energy). Nothing else leaves within 185 fs. No bond is left broken or new.", "r²SCAN": 30.0}, {"member": "25 eV", "note": "In r²SCAN: The Ar is reflected, and keeps 6.98 eV (27.9% of its energy). Nothing else leaves within 373 fs. No bond is left broken or new.", "r²SCAN": 27.9}, {"member": "35 eV", "note": "In r²SCAN: The Ar is reflected, and keeps 9.33 eV (26.7% of its energy). Knocked out through the back: Se. Once relaxed, atoms of the slab that have moved by over 1 Å: 1 Se (it began level with the host's top), of which 1 took a like atom's place. The furthest move is 3.50 Å. Bonds between its remaining atoms that are broken: none. New ones: none. Its own record lists a doubt.", "r²SCAN": 26.7}, {"member": "50 eV", "note": "In r²SCAN: The Ar is reflected, and keeps 12.53 eV (25.1% of its energy). Nothing else leaves within 676 fs. No bond is left broken or new. Its own record lists a doubt.", "r²SCAN": 25.1}]}, {"quantity": "the projectile's greatest depth beneath the host's highest atom, in Å", "methods_and_checks": ["Each value is from one trajectory of a neutral atom into a slab at rest, by Born–Oppenheimer dynamics in VASP in the functional that is named. It hasn't been checked against measurements."], "members": [{"member": "15 eV", "r²SCAN": -1.42}, {"member": "25 eV", "r²SCAN": -1.21}, {"member": "35 eV", "note": "Its own record lists a doubt.", "r²SCAN": -1.09}, {"member": "50 eV", "note": "Its own record lists a doubt.", "r²SCAN": -0.97}]}, {"quantity": "the greatest kinetic energy of any of the slab's atoms, in eV", "methods_and_checks": ["Each value is from one trajectory of a neutral atom into a slab at rest, by Born–Oppenheimer dynamics in VASP in the functional that is named. It hasn't been checked against measurements."], "members": [{"member": "15 eV", "r²SCAN": 6.15}, {"member": "25 eV", "r²SCAN": 11.7}, {"member": "35 eV", "note": "Its own record lists a doubt.", "r²SCAN": 17.53}, {"member": "50 eV", "note": "Its own record lists a doubt.", "r²SCAN": 26.45}]}, {"quantity": "the potential energy at the step with the greatest force on the projectile, in eV", "methods_and_checks": ["Single points in VASP on structures from one r²SCAN trajectory for each member, counted from the slab at rest and the projectile far away. All the methods share those structures, and what an impact leaves is partly chance, so their agreement doesn't make a jump between members a trend. No such energy has been checked against a measurement."], "members": [{"member": "15 eV", "r²SCAN": 9.66, "r²SCAN+rVV10": 9.5, "PBEsol": 9.08, "RPBE": 10.01, "HSE06": 9.73}, {"member": "25 eV", "r²SCAN": 15.85, "r²SCAN+rVV10": 15.68, "PBEsol": 15.14, "RPBE": 16.31}, {"member": "35 eV", "note": "Its own record lists a doubt.", "r²SCAN": 21.42, "r²SCAN+rVV10": 21.25, "PBEsol": 20.63, "RPBE": 21.95}, {"member": "50 eV", "note": "Its own record lists a doubt.", "r²SCAN": 29.59, "r²SCAN+rVV10": 29.42, "PBEsol": 28.71, "RPBE": 30.15}], "agreement": {"margin": 0.2, "all methods": {"on_each_member's_sign": {"agree": 4, "disagree": 0}, "on_each_pair's_order": {"agree": 6, "disagree": 0}}, "r²SCAN+rVV10 against r²SCAN": {"on_each_member's_sign": {"agree": 4, "disagree": 0}, "on_each_pair's_order": {"agree": 6, "disagree": 0}, "mean_difference": -0.167, "mean_absolute_difference_as_percent_of_the_mean_size": 0.9, "mean_absolute_difference_in_changes_between_members_as_percent_of_their_mean_size": 0.0}, "PBEsol against r²SCAN": {"on_each_member's_sign": {"agree": 4, "disagree": 0}, "on_each_pair's_order": {"agree": 6, "disagree": 0}, "mean_difference": -0.74, "mean_absolute_difference_as_percent_of_the_mean_size": 3.9, "mean_absolute_difference_in_changes_between_members_as_percent_of_their_mean_size": 1.5}, "RPBE against r²SCAN": {"on_each_member's_sign": {"agree": 4, "disagree": 0}, "on_each_pair's_order": {"agree": 6, "disagree": 0}, "mean_difference": 0.475, "mean_absolute_difference_as_percent_of_the_mean_size": 2.5, "mean_absolute_difference_in_changes_between_members_as_percent_of_their_mean_size": 1.1}}}]}